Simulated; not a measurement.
{"series": "Local modes of Si_Ga–O_i in β-Ga₂O₃, by charge", "what_changes": "the charge", "about": "These values are gathered from the members' own records, and the series may have further members that aren't given here. A pair of members is compared in the methods that have both. The methods disagree on it if two put it in opposite orders, each by more than any stated margin, and it's otherwise too close to tell if one is within that margin. Signs are counted likewise. A percentage is null where the mean size is within the margin. Agreement between methods doesn't show that they're right.", "quantities": [{"quantity": "the harmonic wavenumber of the highest local vibrational mode of the defect's light atoms and their neighbours, in cm⁻¹", "methods_and_checks": ["Plane-wave PAW DFT in VASP, by finite displacements, in cells of 64 to 224 sites. Each method relaxes the defect itself, on one fixed lattice. A mode counts as local only outside the host's phonon bands, so a defect with none may still vibrate faster than one whose mode lies in a gap between them. Another method's value is for the mode that is highest in r²SCAN, though it may not be that method's own highest. It's r²SCAN's value times their ratio, which may be from a smaller cell or fewer k-points. A small v is a vacancy. For modes of heavier atoms, r²SCAN passed a check against 45 measured lines in semiconductors, with none in an oxide. It found no mode for one. Its harmonic values of the rest were 2.0% off on average and 9% at worst, and its changes between defects in one host were 8% off, with the right sign in 269 of the 270 that were over 3%. HSE06 was about 2% off, and PBEsol and RPBE 3 to 4% too low."], "members": [{"member": "-1", "note": "In r²SCAN it lies 16% above the host's phonon bands. The light atom with the largest share is O (27%), which is nearest to Si at 1.70 Å and Ga at 1.91 Å. Its form may be metastable in r²SCAN.", "r²SCAN": 936.0, "HSE06": 935.0, "PBEsol": 903.0}, {"member": "+1", "note": "In r²SCAN it lies 31% above the host's phonon bands. The light atom with the largest share is O (46%), which is nearest to O at 1.43 Å and Si at 1.65 Å.", "r²SCAN": 1060.0, "HSE06": 1149.0, "PBEsol": 1032.0, "RPBE": 1018.0}], "agreement": {"margin": 10.0, "all methods": {"on_each_member's_sign": {"agree": 2, "disagree": 0}, "on_each_pair's_order": {"agree": 1, "disagree": 0}}, "HSE06 against r²SCAN": {"on_each_member's_sign": {"agree": 2, "disagree": 0}, "on_each_pair's_order": {"agree": 1, "disagree": 0}, "mean_difference": 44.0, "mean_absolute_difference_as_percent_of_the_mean_size": 4.5, "mean_absolute_difference_in_changes_between_members_as_percent_of_their_mean_size": 72.6}, "PBEsol against r²SCAN": {"on_each_member's_sign": {"agree": 2, "disagree": 0}, "on_each_pair's_order": {"agree": 1, "disagree": 0}, "mean_difference": -30.5, "mean_absolute_difference_as_percent_of_the_mean_size": 3.1, "mean_absolute_difference_in_changes_between_members_as_percent_of_their_mean_size": 4.0}}}]}